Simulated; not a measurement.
{"series": "Substitutes for Mo, and its vacancy, at the 1/2⟨111⟩ 71° mixed dislocation in Mo", "what_changes": "the defect", "about": "These values are gathered from the members' own records, and the series may have further members that aren't given here. A pair of members is compared in the methods that have both. The methods disagree on it if two put it in opposite orders, each by more than any stated margin, and it's otherwise too close to tell if one is within that margin. Signs are counted likewise. A percentage is null where the mean size is within the margin. Agreement between methods doesn't show that they're right.", "quantities": [{"quantity": "the binding energy at the best place found, in eV (positive for attraction)", "methods_and_checks": ["Plane-wave PAW DFT, on periodic arrays of dislocations 1 to 4 nm apart. PBEsol relaxed the structures, or RPBE those of Fe, Co and Ni, and the other methods are single points. This kind of calculation narrowly missed its check against measurements. r²SCAN gave 9 of 13 bindings within a factor of 1.5 (median error 18%), while H in Al, N in Fe, O in Ta and Ag in Al were 36 to 70% too weak. Differences between like cases had 13 of 16 signs right, but a median error of 53%, where 50% was allowed. That covers only the hosts Al, Fe, Ni, Cu, Ag, Ta and W."], "members": [{"member": "vacancy", "PBEsol": 2.0, "r²SCAN": 2.05, "RPBE": 1.86}, {"member": "Mg", "PBEsol": 0.5, "r²SCAN": 0.56, "RPBE": 0.54}, {"member": "Al", "PBEsol": 0.41, "r²SCAN": 0.46, "RPBE": 0.42}, {"member": "Si", "PBEsol": 1.03, "r²SCAN": 1.11, "RPBE": 1.03}, {"member": "P", "PBEsol": 1.64, "r²SCAN": 1.78, "RPBE": 1.63}, {"member": "S", "PBEsol": 1.82, "r²SCAN": 2.05, "RPBE": 1.81}, {"member": "Ar", "PBEsol": 1.81, "r²SCAN": 2.27, "RPBE": 2.05}, {"member": "Sc", "PBEsol": 0.61, "r²SCAN": 0.73, "RPBE": 0.68}, {"member": "Ti", "note": "Its record lists doubts.", "PBEsol": 0.02, "r²SCAN": 0.03, "RPBE": 0.02}, {"member": "V", "PBEsol": 0.31, "r²SCAN": 0.33, "RPBE": 0.27}, {"member": "Cr", "PBEsol": 0.73, "r²SCAN": 0.72, "RPBE": 0.65}, {"member": "Mn", "note": "Its record lists doubts.", "PBEsol": 1.04, "r²SCAN": 0.58, "RPBE": 0.78}, {"member": "Fe", "PBEsol": 1.04, "r²SCAN": 0.73, "RPBE": 0.82}, {"member": "Ni", "PBEsol": 1.35, "r²SCAN": 1.42, "RPBE": 1.23}, {"member": "Cu", "PBEsol": 1.03, "r²SCAN": 1.1, "RPBE": 0.93}, {"member": "Zn", "PBEsol": 0.68, "r²SCAN": 0.74, "RPBE": 0.61}, {"member": "Ga", "PBEsol": 0.65, "r²SCAN": 0.7, "RPBE": 0.61}, {"member": "Ge", "PBEsol": 0.86, "r²SCAN": 0.92, "RPBE": 0.83}, {"member": "Y", "note": "Its record lists doubts.", "PBEsol": 1.43, "r²SCAN": 1.61, "RPBE": 1.48}, {"member": "Zr", "PBEsol": 0.74, "r²SCAN": 0.83, "RPBE": 0.75}, {"member": "Nb", "PBEsol": 0.23, "r²SCAN": 0.27, "RPBE": 0.24}, {"member": "Ru", "PBEsol": 0.76, "r²SCAN": 0.77, "RPBE": 0.71}, {"member": "Rh", "PBEsol": 0.92, "r²SCAN": 0.95, "RPBE": 0.85}, {"member": "Pd", "PBEsol": 0.82, "r²SCAN": 0.88, "RPBE": 0.85}, {"member": "Ag", "PBEsol": 0.86, "r²SCAN": 0.95, "RPBE": 0.91}, {"member": "In", "PBEsol": 0.87, "r²SCAN": 0.9, "RPBE": 0.9}, {"member": "Sn", "PBEsol": 0.89, "r²SCAN": 0.89, "RPBE": 0.9}, {"member": "Sb", "PBEsol": 1.0, "r²SCAN": 1.0, "RPBE": 1.0}, {"member": "Hf", "PBEsol": 0.59, "r²SCAN": 0.65, "RPBE": 0.63}, {"member": "Ta", "PBEsol": 0.17, "r²SCAN": 0.18, "RPBE": 0.17}, {"member": "W", "note": "Its record lists doubts.", "PBEsol": -0.01, "r²SCAN": -0.02, "RPBE": -0.01}, {"member": "Re", "PBEsol": 0.24, "r²SCAN": 0.23, "RPBE": 0.23}, {"member": "Os", "PBEsol": 0.62, "r²SCAN": 0.62, "RPBE": 0.6}, {"member": "Ir", "PBEsol": 0.86, "r²SCAN": 0.88, "RPBE": 0.83}, {"member": "Pt", "PBEsol": 0.87, "r²SCAN": 0.86, "RPBE": 0.86}, {"member": "Au", "PBEsol": 1.01, "r²SCAN": 1.05, "RPBE": 1.02}, {"member": "Bi", "PBEsol": 1.5, "r²SCAN": 1.53, "RPBE": 1.5}], "agreement": {"margin": 0.03, "all methods": {"on_each_member's_sign": {"agree": 35, "disagree": 0, "too_close_to_tell": 2}, "on_each_pair's_order": {"agree": 563, "disagree": 37, "too_close_to_tell": 66}}, "r²SCAN against PBEsol": {"on_each_member's_sign": {"agree": 35, "disagree": 0, "too_close_to_tell": 2}, "on_each_pair's_order": {"agree": 577, "disagree": 30, "too_close_to_tell": 59}, "mean_difference": 0.0381, "mean_absolute_difference_as_percent_of_the_mean_size": 9.5, "mean_absolute_difference_in_changes_between_members_as_percent_of_their_mean_size": 21.4}, "RPBE against PBEsol": {"on_each_member's_sign": {"agree": 35, "disagree": 0, "too_close_to_tell": 2}, "on_each_pair's_order": {"agree": 584, "disagree": 19, "too_close_to_tell": 63}, "mean_difference": -0.0192, "mean_absolute_difference_as_percent_of_the_mean_size": 6.0, "mean_absolute_difference_in_changes_between_members_as_percent_of_their_mean_size": 15.2}}}]}